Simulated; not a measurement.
{"material": "Pnnm CuSe₂(101) on I4₁/amd HfSiO₄(100)", "family": "metals on semiconductors and insulators", "design": {"substrate": "HfSiO4", "film": "CuSe2", "fit": 1}, "method": "One abrupt interface between two stoichiometric slabs in vacuum, at 0 K, with the film strained to the substrate. Indices are on the axes of each space group's standard setting. Each crystal was relaxed beforehand in r²SCAN+rVV10 in VASP. The learned potential PET-MAD ranked its faces and endings, and with D3 chose the arrangement, and but for magnetic metals and some other magnets set the film's thinning and inner displacements and each slab's far face, which DFT holds as they are. r²SCAN+rVV10 in our DFT code (PAW, 480 eV, dipole correction) relaxed up to 6 Å on each side of the interface, and the same atoms of each slab alone, for up to three pairs of endings. The values are those of the pair with the highest work of separation less the cost of its two cuts, which is the potential's less what the bare slabs gain in DFT. Band edges are those of the unstrained bulk crystals in HSE06, plus any spin–orbit shift from r²SCAN in VASP, lined up by the atoms' potentials in each slab's middle, and followed to the interface along any field there.", "check_against_measurements": {"summary": "The barriers were compared with published measurements on 249 pairs, whatever face was measured and with a pair's two barriers related by its measured gap, and were 0.45 eV off for electrons and 0.53 for holes (root mean square), with the largest misses on wide gaps. Their differences between two substrates under one metal beat predicting none, though for electrons only narrowly without the gaps of over 5 eV, but those between two metals on one substrate didn't: they were 0.44 eV off against 0.38, though 70% of those measured at 0.2 eV or more had the right sign. The works were compared with those of 62 pairs, mostly from liquid drops on ceramics or glass and then raised by 28% (the median by which the solid metals' calculated surface energies exceed their liquids' measured surface tensions), and were 0.76 J/m² too high on average, most of all on nitrides, SiC and diamond, and their differences were worse than predicting none (1.04 against 0.54 J/m²). The dipole is unchecked. Where two metals' barriers were calculated to differ by 0.65 eV or more, the measured difference was typically a third of that, so a ranking of metals is the calculation's, and may not hold in real contacts. The 25 electron barriers that were calculated at 0.6 eV or less, with 1.5 eV or more for holes, were 0.5 eV too low on average. About a fifth of the library was added after this comparison: most of its magnets, ordered alloys and semimetals, every crystal of over 24 atoms, and those with Pr, Nd or a noble gas. Eleven electron barriers with those metals, seven of them Cr's, were then 0.77 eV off, or 0.43 without Cr on BN, which was 2.2 eV too low. Three more were stopped unfinished.", "properties": {"electron barrier": {"bar": "missed, with an error in a change of substrate of 0.63 eV, against a bar of 0.40 and 1.31 for predicting no change", "least_change_taken_as_resolved": "0.65 eV"}, "hole barrier": {"bar": "missed, with an error in a change of substrate of 0.80 eV, against a bar of 0.40 and 1.71 for predicting no change", "least_change_taken_as_resolved": "0.8 eV"}}, "failed": {"a barrier's change between two metals on one substrate": "an error of 0.44 eV, against a bar of 0.40 and 0.38 for predicting no change", "work of separation": "an error in a change of 1.04 J/m², against a bar of 0.45 and 0.54 for predicting no change"}}, "known_limit": "Against measurements of liquid metals on crystals with a gap, this method's works of separation did worse than predicting no change. They are those of ideal, clean faces, and can be many times the measured ones, above all on diamond, SiC and nitrides.", "warnings": ["Nothing tests how far the two crystals would react in time, or whether this interface could be grown. Other faces, endings or oxygen contents can give very different values."], "substrate": {"formula": "HfSiO4", "space_group": "I4_1/amd", "lattice_lengths_A": [6.557, 6.557, 5.963], "face": "(100)", "cells_in_the_ending": 1, "outer_planes_before_relaxing": "O₂, Hf₂Si₂O₄ at 1.2 Å, O₂ at 2.4 Å", "on_the_relaxed_bare_face": "each element's outermost atom lies at a depth of 0.0 Å for O, 1.1 Å for Si and 1.2 Å for Hf", "hse06_gap_eV": 7.29, "r2scan_rvv10_gap_without_spin_orbit_coupling_eV": 6.06, "spin_orbit_coupling_included": true, "bare_ionisation_energy_eV": 9.15, "bare_electron_affinity_eV": 1.86}, "film": {"formula": "CuSe2", "space_group": "Pnnm", "lattice_lengths_A": [5.006, 6.195, 3.737], "face": "(101)", "cells_in_the_ending": 1, "outer_planes_before_relaxing": "Se₂, Cu₂ at 0.6 Å, Se₂ at 1.1 Å, Se₂ at 3.0 Å", "on_the_relaxed_bare_face": "each element's outermost atom lies at a depth of 0.0 Å for Se and 0.7 Å for Cu", "note": "The lattice lengths are the unstrained crystal's, and the bare levels the strained film's.", "bare_work_function_eV": 5.26}, "fit": "1 cell of CuSe₂(101) on 1 of HfSiO₄(100), with [010] along [001], in 39.1 Å² and 96 atoms; the film is strained by +5.0% and −3.8% in the plane and −0.5% along its normal", "values": {"electron_barrier_eV": 3.57, "hole_barrier_eV": 3.72, "work_of_separation_J_per_m2": 0.59, "shortest_distance_across_A": 2.16, "interface_dipole_eV": -0.18}, "standard_errors": {}, "definitions": {"electron_barrier_eV": "The substrate's conduction edge less the Fermi level.", "hole_barrier_eV": "The Fermi level less the substrate's valence edge.", "work_of_separation_J_per_m2": "The energy to part the interface into two relaxed slabs, with the film still strained.", "shortest_distance_across_A": "The shortest distance between an atom of the substrate and one of the film.", "interface_dipole_eV": "How far joining raises the film's levels against the substrate's, from where a common vacuum level puts them."}, "search": ["the learned potential PET-MAD, with D3's dispersion, relaxed 32 placings, and has a work of separation of 0.55 J/m² for this one", "HfSiO₄ ends, before relaxing and in one cell of its face, in O₂, Hf₂Si₂O₄ at 1.2 Å, O₂ at 2.4 Å", "CuSe₂ ends, before relaxing and in one cell of its face, in Se₂, Cu₂ at 0.6 Å, Se₂ at 1.1 Å, Se₂ at 3.0 Å"], "other_endings": [], "bonding": "shortest distance across 2.16 Å (Cu–O, the film's atom first); contacts within 1.17 times their covalent radii and 0.7 Å of both atoms' shortest: Cu–O 2.6 per nm² at 2.16 Å, Se–Hf 2.6 per nm² at 3.07 Å", "structure": {"cell_A": [[5.963, 0.0, 0.0], [0.0, 6.557, 0.0], [0.0, 0.0, 44.8]], "symbols": "O O Hf Hf Si Si O O O O O O O O Hf Hf Si Si O O O O O O O O Hf Hf Si Si O O O O O O O O Hf Hf Si Si O O O O O O O O Hf Hf Si Si O O O O O O O O Hf Hf Si Si O O O O O O Se Se Cu Cu Se Se Se Se Cu Cu Se Se Se Se Cu Cu Se Se Se Se Cu Cu Se Se", "substrate_atoms": 72, "positions_from_the_learned_potential_A": [[4.72, 3.28, 7.1], [5.71, 0.0, 7.1], [1.42, 6.56, 8.33], [3.05, 3.28, 8.33], [5.93, 3.28, 8.15], [4.51, 6.55, 8.15], [1.11, 2.09, 8.15], [3.36, 1.18, 8.15], [1.11, 4.46, 8.15], [3.36, 5.37, 8.15], [5.49, 6.56, 9.5], [4.95, 3.28, 9.5], [1.88, 6.56, 10.35], [2.59, 3.28, 10.35], [4.49, 3.28, 11.55], [5.94, 6.56, 11.55], [2.97, 6.56, 11.56], [1.5, 3.28, 11.56], [4.04, 5.34, 11.56], [0.43, 4.49, 11.57], [4.04, 1.21, 11.56], [0.43, 2.06, 11.57], [2.57, 3.28, 12.78], [1.9, 6.56, 12.78], [4.89, 3.28, 13.63], [5.55, 6.56, 13.63], [1.49, 6.56, 14.84], [2.98, 3.28, 14.84], [0.0, 3.28, 14.84], [4.47, 6.56, 14.84], [1.08, 2.07, 14.84], [3.4, 1.21, 14.84], [1.08, 4.49, 14.84], [3.4, 5.34, 14.84], [5.55, 0.0, 16.06], [4.89, 3.28, 16.06], [1.9, 6.56, 16.91], [2.57, 3.28, 16.91], [4.47, 3.28, 18.12], [0.0, 6.56, 18.12], [2.98, 6.56, 18.12], [1.49, 3.28, 18.12], [4.06, 5.34, 18.12], [0.41, 4.49, 18.12], [4.06, 1.21, 18.12], [0.41, 2.07, 18.12], [2.57, 3.28, 19.33], [1.9, 6.56, 19.33], [4.89, 3.28, 20.19], [5.55, 6.56, 20.19], [1.5, 0.0, 21.39], [2.96, 3.28, 21.4], [5.95, 3.28, 21.4], [4.47, 6.56, 21.38], [1.06, 2.07, 21.42], [3.4, 1.22, 21.39], [1.06, 4.49, 21.41], [3.4, 5.34, 21.39], [5.55, 6.55, 22.6], [4.86, 3.28, 22.62], [1.95, 6.55, 23.45], [2.54, 3.29, 23.49], [4.43, 3.28, 24.66], [0.02, 0.0, 24.6], [2.91, 0.0, 24.78], [1.5, 3.28, 24.76], [4.05, 5.37, 24.78], [0.37, 4.47, 24.74], [4.05, 1.2, 24.8], [0.39, 2.08, 24.68], [2.63, 3.31, 25.92], [1.69, 0.0, 25.83], [2.28, 0.71, 37.7], [0.78, 3.99, 37.7], [0.14, 6.39, 36.92], [2.91, 3.09, 36.93], [3.75, 5.72, 36.7], [5.27, 2.44, 36.7], [2.29, 3.06, 34.58], [0.77, 6.34, 34.58], [5.95, 2.29, 34.18], [3.06, 5.56, 34.18], [3.72, 1.51, 33.58], [5.3, 4.78, 33.57], [2.33, 5.36, 31.68], [0.75, 2.14, 31.75], [0.07, 4.58, 31.09], [3.02, 1.4, 31.14], [3.73, 3.88, 30.56], [5.31, 0.57, 30.75], [2.36, 1.18, 28.74], [0.75, 4.47, 28.59], [0.08, 0.44, 28.42], [2.97, 3.69, 28.0], [3.87, 6.18, 27.84], [5.26, 2.87, 27.61]], "relaxed_positions_A": [[4.72, 3.28, 7.1], [5.71, 0.0, 7.1], [1.42, 6.56, 8.33], [3.05, 3.28, 8.33], [5.93, 3.28, 8.15], [4.51, 6.55, 8.15], [1.11, 2.09, 8.15], [3.36, 1.18, 8.15], [1.11, 4.46, 8.15], [3.36, 5.37, 8.15], [5.49, 6.56, 9.5], [4.95, 3.28, 9.5], [1.88, 6.56, 10.35], [2.59, 3.28, 10.35], [4.49, 3.28, 11.55], [5.94, 6.56, 11.55], [2.97, 6.56, 11.56], [1.5, 3.28, 11.56], [4.04, 5.34, 11.56], [0.43, 4.49, 11.57], [4.04, 1.21, 11.56], [0.43, 2.06, 11.57], [2.57, 3.28, 12.78], [1.9, 6.56, 12.78], [4.89, 3.28, 13.63], [5.55, 6.56, 13.63], [1.49, 6.56, 14.84], [2.98, 3.28, 14.84], [0.0, 3.28, 14.84], [4.47, 6.56, 14.84], [1.08, 2.07, 14.84], [3.4, 1.21, 14.84], [1.08, 4.49, 14.84], [3.4, 5.34, 14.84], [5.55, 0.0, 16.06], [4.89, 3.28, 16.06], [1.9, 6.56, 16.91], [2.57, 3.28, 16.91], [4.47, 3.28, 18.12], [0.0, 6.56, 18.12], [2.98, 6.56, 18.12], [1.49, 3.28, 18.12], [4.06, 5.34, 18.12], [0.41, 4.49, 18.12], [4.06, 1.21, 18.12], [0.41, 2.07, 18.12], [2.57, 3.28, 19.33], [1.9, 6.56, 19.33], [4.89, 3.28, 20.19], [5.55, 6.56, 20.19], [1.5, 0.0, 21.4], [2.96, 3.28, 21.41], [5.95, 3.28, 21.41], [4.47, 6.56, 21.39], [1.06, 2.07, 21.41], [3.4, 1.22, 21.39], [1.06, 4.49, 21.41], [3.4, 5.34, 21.39], [5.55, 6.55, 22.6], [4.86, 3.28, 22.62], [1.95, 6.55, 23.44], [2.54, 3.29, 23.49], [4.44, 3.29, 24.67], [0.01, 0.01, 24.61], [2.91, 0.01, 24.78], [1.5, 3.29, 24.76], [4.05, 5.37, 24.77], [0.37, 4.47, 24.74], [4.05, 1.2, 24.8], [0.39, 2.09, 24.67], [2.63, 3.3, 25.91], [1.68, 0.02, 25.83], [2.27, 0.68, 37.7], [0.77, 3.96, 37.7], [0.13, 6.36, 36.92], [2.9, 3.06, 36.93], [3.74, 5.69, 36.7], [5.26, 2.41, 36.7], [2.28, 3.03, 34.58], [0.76, 6.31, 34.58], [5.95, 2.25, 34.17], [3.06, 5.52, 34.18], [3.72, 1.47, 33.57], [5.29, 4.75, 33.57], [2.33, 5.37, 31.68], [0.73, 2.13, 31.76], [0.06, 4.58, 31.07], [3.01, 1.37, 31.15], [3.7, 3.85, 30.57], [5.31, 0.56, 30.73], [2.35, 1.18, 28.74], [0.74, 4.48, 28.56], [0.05, 0.5, 28.36], [2.95, 3.64, 28.02], [3.86, 6.15, 27.89], [5.25, 2.86, 27.6]], "largest_force_eV_per_A": 0.067}, "run_times": ["structure search with the learned potential PET-MAD and D3 (96 atoms): 248 s on 16 vCPUs (AMD EPYC).", "r²SCAN+rVV10 potentials and edges of a bulk crystal in our DFT code (12 atoms): 7 s on 16 vCPUs (AMD EPYC).", "HSE06 band edges of a bulk crystal in our DFT code (12 atoms): 29 s on 16 vCPUs (Intel Xeon).", "r²SCAN+rVV10 relaxation of a slab in our DFT code, 3 runs (24 to 96 atoms): 76 to 881 s each on 16 vCPUs (AMD EPYC, Intel Xeon).", "r²SCAN+rVV10 single point of a slab in our DFT code, 3 runs (24 to 96 atoms): 41 to 237 s each on 16 vCPUs (AMD EPYC, Intel Xeon)."]}